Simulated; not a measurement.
{"formula": "CeMgN2", "space_group": "Pnma", "property": "orbital make-up of the electronic states", "method": {"name": "r²SCAN, with Löwdin's projections of the states", "program": "our DFT code", "known_error": "In our tests on 61 crystals, our DFT code and VASP agreed within 0.05 eV on a centre and 1 point on a share nine times in ten, but another choice of orbitals often changes a share by 10 to 60% of itself, and typically moves a centre by 0.1 eV, or by 0.3 for an early metal's d and 0.7 for a metal's p."}, "notes": ["Our DFT code projects the states on free atoms' orbitals, made orthogonal by Löwdin's method, and our own script averages over energy, so counts and shares are approximate.", "A shell's centre is the mean energy of the middle 80% of its filled states, over all its element's atoms, and its marks are the means around their 10% and 90% points. Its count includes its share of the bonds, so a formally empty shell has one too.", "What a shell has below the lowest energy that is counted, as in the 2s bands of N, O and F, is left out, so its count can be short.", "Energies are from the valence-band top, and states are counted down to −12 eV. A shell may have gaps between its marks, so its centre is a mean and needn't be a level. Weight in a distant band can pull a mark far out, and the centre too.", "The shares of the highest filled and the lowest empty state are means over any states that are degenerate with them. Those within 0.3 eV can differ, since a flatter band nearby can outweigh that state.", "The rest of the states lies in shells that aren't named, such as most elements' outer s, or in no orbital, as between the atoms. Most metals' empty p shells aren't projected on, so their neighbours' counts and shares take in part of that weight.", "The d shell of Ce is wide enough to take in part of the neighbours' states, so its weight in the filled states can be too high.", "These states are calculated without spin–orbit coupling, which would split Ce 4f."], "values": {"filled_shells": {"Ce 5d": {"electrons_per_atom": 1.7, "centre_eV": -2.51, "lower_mark_eV": -4.5, "upper_mark_eV": -1.1}, "Ce 4f": {"electrons_per_atom": 1.0, "centre_eV": -1.12, "lower_mark_eV": -2.6, "upper_mark_eV": -0.3}, "N 2p": {"electrons_per_atom": 4.2, "centre_eV": -1.86, "lower_mark_eV": -3.6, "upper_mark_eV": -0.6}}, "shares_within_0.3_eV_of_the_valence_band_top_percent": {"N 2p": 71, "Ce 4f": 24, "Ce 5d": 3, "the rest": 3}, "shares_within_0.3_eV_of_the_conduction_band_bottom_percent": {"Ce 4f": 93, "Ce 5d": 5, "N 2p": 1, "the rest": 1}, "shares_of_the_highest_filled_state_percent": {"N 2p": 80, "Ce 4f": 17, "Ce 5d": 1, "the rest": 2}, "shares_of_the_lowest_empty_state_percent": {"Ce 5d": 50, "Ce 4f": 42, "N 2p": 1, "the rest": 7}}, "structure": {"cell": {"a": 5.658, "b": 3.357, "c": 11.032}, "sites": [["Ce", "4c", 0.0951, 0.25, 0.1424], ["Mg", "4c", 0.3989, 0.25, 0.8987], ["N", "4c", 0.1243, 0.25, 0.7573], ["N", "4c", 0.2537, 0.25, 0.4942]], "relaxed_in": "r²SCAN", "starting_structure": "a guess, made by putting other elements into another crystal's structure, and relaxing or resizing it with learned potentials"}, "ground_state": {"method": "r²SCAN", "program": "our DFT code", "energy_above_hull_meV_per_atom": 0, "magnetic_order": "none"}, "notes_on_the_results": {"notes": ["The remaining notes are on the crystal's structure and ground state.", "At its size, the gap in r²SCAN is typically 20 to 40% too narrow, by our tests, and can be under half the real one."]}, "run_times": {"this_property": ["Our DFT code, r²SCAN single point with density of states (16 atoms, 120 k-points, 850-point k-mesh for the density of states): 18 s on 16 vCPUs (AMD EPYC)."]}}